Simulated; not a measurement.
{"formula": "Sr5In2P6", "space_group": "Pbam", "property": "infrared spectrum", "method": {"name": "r²SCAN+rVV10, from the harmonic vibrations at Γ and the Born charges, with the response to a field in r²SCAN", "program": "dft", "known_error": "In our tests of r²SCAN on 200 measured infrared and Raman lines of 41 crystals, half of the frequencies were within 1.6% and nine in ten within 7%, soft ones worst, but no intensity was compared with a measurement."}, "notes": ["By symmetry, the optical modes are 12Ag + 12B1g + 6B2g + 6B3g, seen in Raman spectra alone; 6B1u + 13B2u + 13B3u, seen in infrared spectra alone; and 7Au, seen in neither.", "Only a few kinds of bond are examined in naming a mode's motion, so it may also stretch others.", "The lines are at their harmonic, transverse frequencies. Stability away from Γ wasn't calculated. Intensities are areas, averaged over directions and for a mole of the formula as it's written. A relative one has the largest as 100, and is null where symmetry forbids the line. Brackets give the direction of the field that is absorbed. Only the main shares of the kinetic energy are given."], "caution": "The crystal's structure or ground state is in some doubt; see the notes after the results.", "values": {"infrared_active_lines": 32, "strongest_line_cm-1": 206, "its_intensity_km_per_mol": 975, "total_intensity_km_per_mol": 5645, "highest_polar_longitudinal_frequency_cm-1": 317, "lines": [{"frequency_cm-1": 52, "symmetry": "Ag", "relative_intensity": null, "raman_active": true, "kinetic_energy": "In 58%, Sr 32%"}, {"frequency_cm-1": 54, "symmetry": "Au", "relative_intensity": null, "raman_active": false, "kinetic_energy": "Sr 71%, In 18%"}, {"frequency_cm-1": 55, "symmetry": "B2g", "relative_intensity": null, "raman_active": true, "kinetic_energy": "In 45%, Sr 40%"}, {"frequency_cm-1": 63, "symmetry": "B3g", "relative_intensity": null, "raman_active": true, "kinetic_energy": "Sr 41%, In 40%, P 19%"}, {"frequency_cm-1": 64, "symmetry": "B1u (∥ c)", "relative_intensity": 0, "raman_active": false, "kinetic_energy": "Sr 92%"}, {"frequency_cm-1": 66, "symmetry": "B2u (∥ b)", "relative_intensity": 0, "raman_active": false, "kinetic_energy": "Sr 76%"}, {"frequency_cm-1": 66, "symmetry": "B3u (∥ a)", "relative_intensity": 0, "raman_active": false, "kinetic_energy": "In 45%, Sr 45%"}, {"frequency_cm-1": 69, "symmetry": "Au", "relative_intensity": null, "raman_active": false, "kinetic_energy": "Sr 61%, In 27%"}, {"frequency_cm-1": 70, "symmetry": "Ag", "relative_intensity": null, "raman_active": true, "kinetic_energy": "Sr 49%, In 39%"}, {"frequency_cm-1": 81, "symmetry": "Au", "relative_intensity": null, "raman_active": false, "kinetic_energy": "Sr 81%"}, {"frequency_cm-1": 82, "symmetry": "B1g", "relative_intensity": null, "raman_active": true, "kinetic_energy": "In 64%, Sr 33%"}, {"frequency_cm-1": 82, "symmetry": "B2u (∥ b)", "relative_intensity": 3, "raman_active": false, "kinetic_energy": "In 69%, Sr 28%"}, {"frequency_cm-1": 84, "symmetry": "B3u (∥ a)", "relative_intensity": 0, "raman_active": false, "kinetic_energy": "Sr 78%"}, {"frequency_cm-1": 85, "symmetry": "B3g", "relative_intensity": null, "raman_active": true, "kinetic_energy": "Sr 59%, In 27%"}, {"frequency_cm-1": 91, "symmetry": "Au", "relative_intensity": null, "raman_active": false, "kinetic_energy": "Sr 55%, In 30%"}, {"frequency_cm-1": 92, "symmetry": "B1u (∥ c)", "relative_intensity": 0, "raman_active": false, "kinetic_energy": "Sr 51%, In 30%, P 19%"}, {"frequency_cm-1": 93, "symmetry": "B2g", "relative_intensity": null, "raman_active": true, "kinetic_energy": "Sr 72%, P 19%"}, {"frequency_cm-1": 94, "symmetry": "B3u (∥ a)", "relative_intensity": 0, "raman_active": false, "kinetic_energy": "Sr 46%, In 41%"}, {"frequency_cm-1": 95, "symmetry": "B1g", "relative_intensity": null, "raman_active": true, "kinetic_energy": "Sr 50%, In 43%"}, {"frequency_cm-1": 97, "symmetry": "B1u (∥ c)", "relative_intensity": 0, "raman_active": false, "kinetic_energy": "Sr 77%, In 18%"}, {"frequency_cm-1": 100, "symmetry": "Ag", "relative_intensity": null, "raman_active": true, "kinetic_energy": "Sr 87%"}, {"frequency_cm-1": 101, "symmetry": "B2u (∥ b)", "relative_intensity": 1, "raman_active": false, "kinetic_energy": "Sr 62%, In 25%"}, {"frequency_cm-1": 102, "symmetry": "B2g", "relative_intensity": null, "raman_active": true, "kinetic_energy": "Sr 61%, In 26%"}, {"frequency_cm-1": 104, "symmetry": "B1g", "relative_intensity": null, "raman_active": true, "kinetic_energy": "In 62%, Sr 21%, P 17%"}, {"frequency_cm-1": 105, "symmetry": "B3g", "relative_intensity": null, "raman_active": true, "kinetic_energy": "Sr 77%"}, {"frequency_cm-1": 116, "symmetry": "B3u (∥ a)", "relative_intensity": 3, "raman_active": false, "kinetic_energy": "Sr 82%"}, {"frequency_cm-1": 119, "symmetry": "Ag", "relative_intensity": null, "raman_active": true, "kinetic_energy": "Sr 50%, In 40%"}, {"frequency_cm-1": 120, "symmetry": "B2u (∥ b)", "relative_intensity": 2, "raman_active": false, "kinetic_energy": "Sr 67%, In 31%"}, {"frequency_cm-1": 121, "symmetry": "B1g", "relative_intensity": null, "raman_active": true, "kinetic_energy": "Sr 82%, P 15%"}, {"frequency_cm-1": 122, "symmetry": "B3u (∥ a)", "relative_intensity": 0, "raman_active": false, "kinetic_energy": "Sr 67%, In 27%"}, {"frequency_cm-1": 126, "symmetry": "B2u (∥ b)", "relative_intensity": 0, "raman_active": false, "kinetic_energy": "Sr 94%"}, {"frequency_cm-1": 126, "symmetry": "Ag", "relative_intensity": null, "raman_active": true, "kinetic_energy": "Sr 63%, In 27%"}, {"frequency_cm-1": 128, "symmetry": "B1g", "relative_intensity": null, "raman_active": true, "kinetic_energy": "Sr 89%"}, {"frequency_cm-1": 129, "symmetry": "B3u (∥ a)", "relative_intensity": 0, "raman_active": false, "kinetic_energy": "Sr 70%, P 22%"}, {"frequency_cm-1": 139, "symmetry": "B3g", "relative_intensity": null, "raman_active": true, "kinetic_energy": "P 83%, Sr 17%", "motion": "turns P₂ groups"}, {"frequency_cm-1": 139, "symmetry": "B2u (∥ b)", "relative_intensity": 14, "raman_active": false, "kinetic_energy": "Sr 81%, P 16%"}, {"frequency_cm-1": 139, "symmetry": "B2g", "relative_intensity": null, "raman_active": true, "kinetic_energy": "P 80%, Sr 20%", "motion": "turns P₂ groups"}, {"frequency_cm-1": 147, "symmetry": "B1g", "relative_intensity": null, "raman_active": true, "kinetic_energy": "Sr 96%"}, {"frequency_cm-1": 151, "symmetry": "B3u (∥ a)", "relative_intensity": 22, "raman_active": false, "kinetic_energy": "Sr 71%, P 21%"}, {"frequency_cm-1": 151, "symmetry": "B2u (∥ b)", "relative_intensity": 30, "raman_active": false, "kinetic_energy": "Sr 52%, P 48%"}, {"frequency_cm-1": 158, "symmetry": "Ag", "relative_intensity": null, "raman_active": true, "kinetic_energy": "Sr 92%"}, {"frequency_cm-1": 170, "symmetry": "B1u (∥ c)", "relative_intensity": 33, "raman_active": false, "kinetic_energy": "P 82%, Sr 18%", "motion": "shifts P₂ groups"}, {"frequency_cm-1": 170, "symmetry": "Au", "relative_intensity": null, "raman_active": false, "kinetic_energy": "P 79%, Sr 21%", "motion": "shifts P₂ groups"}, {"frequency_cm-1": 177, "symmetry": "B3u (∥ a)", "relative_intensity": 46, "raman_active": false, "kinetic_energy": "P 67%, Sr 32%"}, {"frequency_cm-1": 181, "symmetry": "B2u (∥ b)", "relative_intensity": 11, "raman_active": false, "kinetic_energy": "P 64%, Sr 34%"}, {"frequency_cm-1": 187, "symmetry": "B2u (∥ b)", "relative_intensity": 55, "raman_active": false, "kinetic_energy": "P 65%, Sr 32%"}, {"frequency_cm-1": 194, "symmetry": "B1g", "relative_intensity": null, "raman_active": true, "kinetic_energy": "P 86%"}, {"frequency_cm-1": 198, "symmetry": "Ag", "relative_intensity": null, "raman_active": true, "kinetic_energy": "P 91%"}, {"frequency_cm-1": 201, "symmetry": "B3u (∥ a)", "relative_intensity": 57, "raman_active": false, "kinetic_energy": "P 64%, Sr 31%", "motion": "stretches In–P"}, {"frequency_cm-1": 206, "symmetry": "B1u (∥ c)", "relative_intensity": 100, "raman_active": false, "kinetic_energy": "P 88%"}, {"frequency_cm-1": 206, "symmetry": "Au", "relative_intensity": null, "raman_active": false, "kinetic_energy": "P 90%"}, {"frequency_cm-1": 207, "symmetry": "B3g", "relative_intensity": null, "raman_active": true, "kinetic_energy": "P 93%"}, {"frequency_cm-1": 207, "symmetry": "B2g", "relative_intensity": null, "raman_active": true, "kinetic_energy": "P 93%"}, {"frequency_cm-1": 215, "symmetry": "B3u (∥ a)", "relative_intensity": 4, "raman_active": false, "kinetic_energy": "P 92%"}, {"frequency_cm-1": 221, "symmetry": "B2u (∥ b)", "relative_intensity": 6, "raman_active": false, "kinetic_energy": "P 85%", "motion": "shifts P₂ groups"}, {"frequency_cm-1": 223, "symmetry": "Ag", "relative_intensity": null, "raman_active": true, "kinetic_energy": "P 84%"}, {"frequency_cm-1": 229, "symmetry": "B3u (∥ a)", "relative_intensity": 30, "raman_active": false, "kinetic_energy": "P 86%"}, {"frequency_cm-1": 229, "symmetry": "Ag", "relative_intensity": null, "raman_active": true, "kinetic_energy": "P 94%", "motion": "turns P₂ groups"}, {"frequency_cm-1": 230, "symmetry": "B1g", "relative_intensity": null, "raman_active": true, "kinetic_energy": "P 94%", "motion": "turns P₂ groups"}, {"frequency_cm-1": 237, "symmetry": "B2u (∥ b)", "relative_intensity": 4, "raman_active": false, "kinetic_energy": "P 93%"}, {"frequency_cm-1": 251, "symmetry": "B1g", "relative_intensity": null, "raman_active": true, "kinetic_energy": "P 90%"}, {"frequency_cm-1": 274, "symmetry": "Ag", "relative_intensity": null, "raman_active": true, "kinetic_energy": "P 84%, In 16%", "motion": "stretches In–P"}, {"frequency_cm-1": 278, "symmetry": "B1u (∥ c)", "relative_intensity": 59, "raman_active": false, "kinetic_energy": "P 81%, In 19%", "motion": "stretches In–P"}, {"frequency_cm-1": 278, "symmetry": "Au", "relative_intensity": null, "raman_active": false, "kinetic_energy": "P 81%, In 19%", "motion": "stretches In–P"}, {"frequency_cm-1": 278, "symmetry": "B3g", "relative_intensity": null, "raman_active": true, "kinetic_energy": "P 81%, In 19%", "motion": "stretches In–P"}, {"frequency_cm-1": 279, "symmetry": "B2g", "relative_intensity": null, "raman_active": true, "kinetic_energy": "P 81%, In 19%", "motion": "stretches In–P"}, {"frequency_cm-1": 279, "symmetry": "B3u (∥ a)", "relative_intensity": 19, "raman_active": false, "kinetic_energy": "P 81%, In 16%", "motion": "stretches In–P"}, {"frequency_cm-1": 281, "symmetry": "B2u (∥ b)", "relative_intensity": 42, "raman_active": false, "kinetic_energy": "P 83%", "motion": "stretches In–P"}, {"frequency_cm-1": 290, "symmetry": "B1g", "relative_intensity": null, "raman_active": true, "kinetic_energy": "P 93%", "motion": "stretches In–P"}, {"frequency_cm-1": 297, "symmetry": "B2u (∥ b)", "relative_intensity": 11, "raman_active": false, "kinetic_energy": "P 91%", "motion": "stretches In–P"}, {"frequency_cm-1": 299, "symmetry": "B3u (∥ a)", "relative_intensity": 25, "raman_active": false, "kinetic_energy": "P 93%", "motion": "stretches In–P"}, {"frequency_cm-1": 309, "symmetry": "Ag", "relative_intensity": null, "raman_active": true, "kinetic_energy": "P 94%", "motion": "stretches In–P"}, {"frequency_cm-1": 323, "symmetry": "B1g", "relative_intensity": null, "raman_active": true, "kinetic_energy": "P 85%", "motion": "stretches In–P"}, {"frequency_cm-1": 395, "symmetry": "Ag", "relative_intensity": null, "raman_active": true, "kinetic_energy": "P 100%", "motion": "stretches P–P"}, {"frequency_cm-1": 396, "symmetry": "B1g", "relative_intensity": null, "raman_active": true, "kinetic_energy": "P 99%", "motion": "stretches P–P"}]}, "structure": {"cell": {"a": 11.792, "b": 13.554, "c": 4.27}, "sites": [["Sr", "2a", 0, 0, 0], ["Sr", "4g", 0.0846, 0.2558, 0], ["Sr", "4g", 0.1776, 0.5131, 0], ["In", "4h", 0.1727, 0.7152, 0.5], ["P", "4g", 0.1617, 0.8202, 0], ["P", "4h", 0.0157, 0.4174, 0.5], ["P", "4h", 0.1546, 0.1015, 0.5]], "relaxed_in": "r²SCAN+rVV10", "starting_structure": "a guess, made by putting other elements into another crystal's structure, and relaxing or resizing it with learned potentials"}, "ground_state": {"method": "r²SCAN+rVV10", "program": "dft", "energy_above_hull_meV_per_atom": 0, "magnetic_order": "none"}, "notes_on_the_results": {"notes": ["The Born charges, as means over directions and each element's atoms, are 2.37 for Sr, 2.29 for In and −2.74 for P. A line's dipole needn't follow from the mean Born charges, since their principal values run from 1.41 to 3.34 for Sr and from −3.47 to −2.00 for P.", "The remaining notes are on the crystal's structure and ground state.", "At its size, the gap in r²SCAN+rVV10 is typically 20 to 40% too narrow, by our tests, and can be under half the real one."]}, "run_times": {"this_property": ["r²SCAN+rVV10 finite-difference Γ-point phonons with their ground state (26 atoms, 72 k-points): 14 min on 16 vCPUs (Intel Xeon).", "r²SCAN DFPT permittivity and Born charges with their ground state (26 atoms, 72 k-points, further k-points of its own for the field's response): 4.4 min on 16 vCPUs (Intel Xeon).", "Together these used 5.0 vCPU-hours."]}}